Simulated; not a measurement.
{"formula": "Pm2O2(CO3)", "space_group": "Cmcm", "property": "effective masses", "method": {"name": "r²SCAN without spin–orbit coupling or phonons, as the bare bands' conductivity masses, averaged over each edge's carriers at 300 K", "program": "Our DFT code and BoltzTraP2 26.3.1", "known_error": "We have no test with 4f electrons in the core, and in our tests against HSE06 with spin–orbit coupling, r²SCAN's mean masses were 8% off for the electrons of 12 semiconductors and 13% off for the holes of nine, which were mostly too light."}, "notes": ["A carrier's mass is the harmonic mean over directions.", "The distance to the next band is the least at one k-point, among the states within 0.1 eV of the edge.", "Real 4f levels, which are left out, can lie within the gap, and then take the place of a band edge.", "Coordinates of k are in the reciprocal axes of the conventional cell.", "The remaining notes are on the crystal's structure and ground state.", "Pm is calculated as trivalent, with its 4f electrons held in the core, so their moment and levels are left out. Its PAW file is pslibrary's, regenerated with an added f projector that was set by agreement with VASP.", "The gap in r²SCAN is usually too narrow, but the 4f levels that are left out, above all Pr's and Tb's, can really lie inside a wide gap, and make the real one narrower still."], "values": {"electron_mass_mₑ": 1.0, "electron_masses_by_direction_mₑ": {"along a": 0.76, "along b": 0.8, "along c": 2.5}, "electron_density_of_states_mass_mₑ": 1.8, "effective_density_of_conduction_states_at_300_K_per_cm3": 5.8e+19, "conduction_bottom_at": "near k = (0.3, 1, 0)", "distance_to_the_next_conduction_band_eV": 0.0, "hole_mass_mₑ": 1.8, "hole_masses_by_direction_mₑ": {"along c": 1.2, "along b": 2.2, "along a": 3.0}, "hole_density_of_states_mass_mₑ": 3.1, "effective_density_of_valence_states_at_300_K_per_cm3": 1.4e+20, "valence_top_at": "near k = (0.3, 1, 0)", "distance_to_the_next_valence_band_eV": 0.06}, "structure": {"cell": {"a": 3.893, "b": 7.009, "c": 15.562}, "sites": [["Pm", "8f", 0, 0.1646, 0.0947], ["C", "4c", 0, 0.4277, 0.25], ["O", "4c", 0, 0.2463, 0.25], ["O", "8f", 0, 0.1642, 0.5578], ["O", "8f", 0, 0.4854, 0.6769]], "relaxed_in": "r²SCAN", "starting_structure": "a guess, made by putting other elements into another crystal's structure, and relaxing or resizing it with learned potentials"}, "ground_state": {"method": "r²SCAN", "program": "our DFT code", "energy_above_hull_meV_per_atom": 0, "magnetic_order_without_4f_moments": "none"}, "run_times": {"this_property": ["Our DFT code, r²SCAN single point with band energies, 5 runs (16 atoms, 48 k-points): from 10 s (bands at 68 k-points) to 15 s (bands at 320 k-points) on 16 vCPUs (Intel Xeon), summing to 65 s.", "Our DFT code, r²SCAN single point with band energies (16 atoms, 48 k-points, bands at 1 k-point): 10 s on 4 vCPUs (Intel Xeon).", "BoltzTraP2, band interpolation and Boltzmann transport (16 atoms, 6 bands, 493 irreducible k-points): 12 s on 4 vCPUs (AMD EPYC).", "Together these used 19 vCPU-minutes."]}}